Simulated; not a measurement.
{"material": "C2/m ZnV₂O₆(10-1) on P6₃mc InN(10-10)", "family": "junctions of semiconductors and insulators", "design": {"substrate": "InN", "film": "ZnV2O6", "fit": 1}, "method": "One abrupt interface between two stoichiometric slabs in vacuum, at 0 K, with the film strained to the substrate. Indices are on the axes of each space group's standard setting. Each crystal was relaxed beforehand in r²SCAN+rVV10 in VASP. The learned potential PET-MAD ranked its faces and endings, and with D3 chose the arrangement, and but for magnetic metals and some other magnets set the film's thinning and inner displacements and each slab's far face, which DFT holds as they are. r²SCAN+rVV10 in our DFT code (PAW, 480 eV, dipole correction) relaxed up to 6 Å on each side of the interface, and the same atoms of each slab alone, for up to three pairs of endings. The values are those of the pair with the highest work of separation less the cost of its two cuts, which is the potential's less what the bare slabs gain in DFT. Band edges are those of the unstrained bulk crystals in HSE06, plus any spin–orbit shift from r²SCAN in VASP, lined up by the atoms' potentials in each slab's middle, and followed to the interface along any field there.", "check_against_measurements": {"summary": "The valence offsets were compared with published measurements on 103 pairs, whatever face was measured, and the conduction offsets on 40, many of them derived from measured gaps. They were 0.91 and 0.93 eV off (root mean square). Half of the valence offsets were within 0.38 eV, but 19 missed by over 1 eV, and the worst by 3.9 eV. Sorted afterwards, those with a face that is said to be made neutral by a partly filled plane, or with a warning of a field, did no better than predicting no change, and those with a gap of over 6 eV were about 1.2 eV off. The work and the dipole are unchecked. About a fifth of the library was added after this comparison: most of its magnets, ordered alloys and semimetals, every crystal of over 24 atoms, and those with Pr, Nd or a noble gas.", "properties": {"valence offset": {"bar": "missed, with a mean error in a change of 0.92 eV, against a bar of 0.35 and 1.76 for predicting no change", "least_change_taken_as_resolved": "0.95 eV"}, "conduction offset": {"bar": "missed, with a mean error in a change of 0.70 eV, against a bar of 0.35 and 1.42 for predicting no change", "least_change_taken_as_resolved": "0.95 eV"}}}, "known_limit": "Our DFT code often warns that a k-mesh, which is shifted off Γ, lacks the crystal's symmetry. For 107 bulk crystals with that warning, the HSE06 gaps were within 0.1 eV of VASP's. Its effect on the slabs is untested.", "warnings": ["Nothing tests how far the two crystals would react in time, or whether this interface could be grown. Other faces, endings or oxygen contents can give very different values."], "caution": "Some of these results are doubtful; see the notes after them.", "substrate": {"formula": "InN", "space_group": "P6_3mc", "lattice_lengths_A": [3.54, 3.54, 5.723], "face": "(10-10)", "cells_in_the_ending": 1, "outer_planes_before_relaxing": "InN, InN at 1.0 Å", "on_the_relaxed_bare_face": "each element's outermost atom lies at a depth of 0.0 Å for N and 0.3 Å for In", "hse06_gap_eV": 0.68, "r2scan_rvv10_gap_without_spin_orbit_coupling_eV": 0.04, "spin_orbit_coupling_included": true, "bare_ionisation_energy_eV": 5.9, "bare_electron_affinity_eV": 5.21}, "film": {"formula": "ZnV2O6", "space_group": "C2/m", "lattice_lengths_A": [9.21, 3.495, 6.505], "face": "(10-1)", "cells_in_the_ending": 1, "outer_planes_before_relaxing": "O, O at 0.4 Å, VO at 0.9 Å, ZnV at 1.3 Å", "on_the_relaxed_bare_face": "each element's outermost atom lies at a depth of 0.0 Å for O, 0.8 Å for V and 1.2 Å for Zn", "note": "The lattice lengths are the unstrained crystal's, and the bare levels the strained film's.", "hse06_gap_eV": 3.58, "r2scan_rvv10_gap_without_spin_orbit_coupling_eV": 2.41, "spin_orbit_coupling_included": true, "bare_ionisation_energy_eV": 8.55, "bare_electron_affinity_eV": 4.97}, "fit": "2 cells of ZnV₂O₆(10-1) on 3 of InN(10-10), with [010] along [1-210], in 60.8 Å² and 204 atoms; the film is strained by +1.3% and −4.4% in the plane and +0.5% along its normal", "values": {"valence_offset_eV": -1.63, "conduction_offset_eV": 1.27, "work_of_separation_J_per_m2": 1.12, "shortest_distance_across_A": 1.97, "interface_dipole_eV": 1.03, "alignment": "straddling (type I), with the lower conduction edge in InN and the higher valence edge in InN"}, "standard_errors": {}, "definitions": {"valence_offset_eV": "The film's valence edge less the substrate's.", "conduction_offset_eV": "The film's conduction edge less the substrate's.", "work_of_separation_J_per_m2": "The energy to part the interface into two relaxed slabs, with the film still strained.", "shortest_distance_across_A": "The shortest distance between an atom of the substrate and one of the film.", "interface_dipole_eV": "How far joining raises the film's levels against the substrate's, from where a common vacuum level puts them."}, "search": ["the learned potential PET-MAD, with D3's dispersion, relaxed 32 placings, and has a work of separation of 0.99 J/m² for this one", "InN ends, before relaxing and in one cell of its face, in InN, InN at 1.0 Å", "ZnV₂O₆ ends, before relaxing and in one cell of its face, in O, O at 0.4 Å, VO at 0.9 Å, ZnV at 1.3 Å"], "other_endings": [], "bonding": "shortest distance across 1.97 Å (Zn–N, the film's atom first); contacts within 1.17 times their covalent radii and 0.7 Å of both atoms' shortest: Zn–N 1.6 per nm² at 1.97 Å, V–N 1.6 per nm² at 2.01 Å, O–In 4.9 per nm² at 2.25–2.27 Å", "structure": {"cell_A": [[3.54, 0.0, 0.0], [0.0, 17.169, 0.0], [0.0, 0.0, 56.0]], "symbols": "In N In N In N In N In N In N In N In N In N In N In N In N In N In N In N In N In N In N In N In N In N In N In N In N In N In N In N In N In N In N In N In N In N In N In N In N In N In N In N In N In N In N In N In N In N In N In N In N O O O V Zn V O O O O O O V Zn V O O O O O O V Zn V O O O O O O V Zn V O O O O O O V Zn V O O O O O O V Zn V O O O O O O V Zn V O O O O O O V Zn V O O O O O O V Zn V O O O O O O V Zn V O O O O O O V Zn V O O O O O O V Zn V O O O", "substrate_atoms": 96, "positions_from_the_learned_potential_A": [[1.77, 17.0, 7.42], [1.77, 3.54, 7.13], [3.54, 2.88, 8.07], [3.54, 0.72, 8.15], [3.54, 17.16, 10.25], [3.54, 3.56, 10.18], [1.77, 2.89, 11.2], [1.77, 0.71, 11.21], [1.77, 0.01, 13.26], [1.77, 3.57, 13.26], [0.0, 2.87, 14.28], [0.0, 0.7, 14.28], [3.54, 0.01, 16.32], [3.54, 3.57, 16.32], [1.77, 2.87, 17.34], [1.77, 0.7, 17.34], [1.77, 0.01, 19.39], [1.77, 3.57, 19.39], [0.0, 2.87, 20.41], [0.0, 0.7, 20.41], [3.54, 0.01, 22.45], [3.54, 3.57, 22.45], [1.77, 2.87, 23.48], [1.77, 0.7, 23.48], [1.74, 0.01, 25.51], [1.71, 3.59, 25.51], [3.48, 2.87, 26.51], [3.51, 0.71, 26.45], [3.46, 17.14, 28.52], [3.39, 3.62, 28.56], [1.61, 2.69, 29.37], [1.68, 0.65, 29.3], [1.77, 5.55, 7.42], [1.77, 9.26, 7.13], [3.54, 8.6, 8.07], [3.54, 6.45, 8.15], [3.54, 5.71, 10.25], [3.54, 9.28, 10.18], [1.77, 8.61, 11.2], [1.77, 6.44, 11.21], [1.77, 5.73, 13.26], [1.77, 9.29, 13.26], [0.0, 8.6, 14.28], [0.0, 6.43, 14.28], [3.54, 5.73, 16.32], [3.54, 9.29, 16.32], [1.77, 8.6, 17.34], [1.77, 6.43, 17.34], [1.77, 5.73, 19.39], [1.77, 9.29, 19.39], [0.0, 8.6, 20.41], [0.0, 6.43, 20.41], [3.54, 5.73, 22.45], [3.54, 9.29, 22.45], [1.77, 8.6, 23.48], [1.77, 6.43, 23.48], [1.73, 5.75, 25.53], [1.81, 9.3, 25.51], [0.04, 8.61, 26.52], [3.5, 6.45, 26.55], [3.43, 5.77, 28.62], [0.09, 9.35, 28.55], [1.86, 8.66, 29.51], [1.65, 6.53, 29.59], [1.77, 11.27, 7.42], [1.77, 14.98, 7.13], [3.54, 14.33, 8.07], [3.54, 12.17, 8.15], [3.54, 11.44, 10.25], [3.54, 15.0, 10.18], [1.77, 14.33, 11.2], [1.77, 12.16, 11.21], [1.77, 11.46, 13.26], [1.77, 15.01, 13.26], [0.0, 14.32, 14.28], [0.0, 12.15, 14.28], [3.54, 11.46, 16.32], [3.54, 15.01, 16.32], [1.77, 14.32, 17.34], [1.77, 12.15, 17.34], [1.77, 11.46, 19.39], [1.77, 15.01, 19.39], [0.0, 14.32, 20.41], [0.0, 12.15, 20.41], [3.54, 11.46, 22.45], [3.54, 15.01, 22.45], [1.77, 14.32, 23.48], [1.77, 12.15, 23.48], [1.83, 11.46, 25.53], [1.8, 15.0, 25.53], [0.04, 14.29, 26.54], [0.07, 12.14, 26.55], [0.18, 11.51, 28.63], [0.09, 14.99, 28.62], [1.87, 14.33, 29.57], [1.97, 12.2, 29.58], [0.99, 11.97, 48.87], [2.82, 10.07, 48.66], [0.64, 14.54, 48.28], [0.88, 10.16, 48.12], [2.94, 7.47, 47.7], [0.81, 13.06, 47.58], [1.18, 8.41, 47.89], [2.59, 12.92, 47.01], [0.81, 10.8, 46.59], [2.63, 6.83, 45.86], [0.83, 13.44, 45.51], [2.61, 9.29, 45.0], [2.61, 13.32, 44.97], [0.84, 10.54, 44.67], [2.6, 7.74, 44.44], [2.61, 11.77, 44.39], [0.84, 7.62, 43.92], [2.61, 14.24, 43.54], [0.84, 10.14, 42.78], [2.61, 8.16, 42.4], [0.84, 12.58, 41.94], [0.84, 8.03, 41.88], [2.61, 13.83, 41.61], [0.83, 11.05, 41.35], [0.84, 6.49, 41.28], [2.61, 10.91, 40.83], [0.84, 8.93, 40.44], [2.61, 13.42, 39.69], [0.84, 11.44, 39.3], [2.61, 7.28, 38.85], [2.61, 11.3, 38.78], [0.84, 8.52, 38.52], [2.6, 14.32, 38.26], [2.61, 9.77, 38.19], [0.84, 14.19, 37.74], [2.61, 12.21, 37.35], [0.84, 8.11, 36.6], [2.6, 14.72, 36.18], [0.66, 10.59, 35.71], [0.83, 14.56, 35.69], [2.47, 11.77, 35.38], [0.67, 9.0, 35.19], [0.76, 13.01, 35.12], [2.43, 8.95, 34.67], [0.75, 7.01, 34.31], [2.22, 11.53, 33.34], [0.6, 9.47, 33.13], [2.04, 14.03, 31.82], [2.43, 9.27, 32.71], [1.47, 6.1, 31.5], [1.95, 12.05, 31.72], [2.38, 7.77, 32.08], [0.3, 12.22, 31.57], [2.19, 10.14, 31.18], [0.99, 3.39, 48.87], [2.82, 1.49, 48.66], [0.64, 5.95, 48.28], [0.88, 1.58, 48.12], [2.94, 16.06, 47.7], [0.81, 4.47, 47.58], [1.18, 17.0, 47.89], [2.59, 4.33, 47.01], [0.81, 2.22, 46.59], [2.63, 15.41, 45.86], [0.83, 4.85, 45.51], [2.61, 0.71, 45.0], [2.61, 4.73, 44.97], [0.84, 1.95, 44.67], [2.6, 16.32, 44.44], [2.61, 3.18, 44.39], [0.84, 16.2, 43.92], [2.61, 5.66, 43.54], [0.84, 1.55, 42.78], [2.61, 16.74, 42.4], [0.84, 4.0, 41.94], [0.84, 16.61, 41.88], [2.61, 5.24, 41.61], [0.83, 2.46, 41.35], [0.84, 15.07, 41.28], [2.61, 2.33, 40.83], [0.84, 0.35, 40.44], [2.61, 4.83, 39.69], [0.84, 2.85, 39.3], [2.61, 15.86, 38.85], [2.61, 2.72, 38.78], [0.84, 17.1, 38.52], [2.6, 5.74, 38.26], [2.61, 1.18, 38.19], [0.84, 5.6, 37.74], [2.61, 3.63, 37.35], [0.84, 16.69, 36.6], [2.6, 6.16, 36.21], [1.07, 1.96, 35.7], [0.82, 6.07, 35.67], [2.61, 3.42, 35.47], [1.04, 0.42, 35.16], [0.86, 4.49, 35.11], [2.84, 0.29, 34.55], [0.89, 15.44, 34.23], [2.88, 3.02, 33.59], [1.16, 0.85, 33.08], [3.3, 5.33, 32.13], [2.97, 0.68, 32.55], [0.28, 14.72, 32.5], [3.05, 3.61, 32.08], [3.06, 16.43, 31.77], [1.4, 3.67, 31.39], [3.16, 1.87, 31.3]], "relaxed_positions_A": [[1.77, 17.0, 7.42], [1.77, 3.54, 7.13], [3.54, 2.88, 8.07], [3.54, 0.72, 8.15], [3.54, 17.16, 10.25], [3.54, 3.56, 10.18], [1.77, 2.89, 11.2], [1.77, 0.71, 11.21], [1.77, 0.01, 13.26], [1.77, 3.57, 13.26], [0.0, 2.87, 14.28], [0.0, 0.7, 14.28], [3.54, 0.01, 16.32], [3.54, 3.57, 16.32], [1.77, 2.87, 17.34], [1.77, 0.7, 17.34], [1.77, 0.01, 19.39], [1.77, 3.57, 19.39], [0.0, 2.87, 20.41], [0.0, 0.7, 20.41], [3.54, 0.01, 22.45], [3.54, 3.57, 22.45], [1.77, 2.87, 23.48], [1.77, 0.7, 23.48], [1.74, 0.01, 25.51], [1.7, 3.58, 25.51], [3.47, 2.86, 26.51], [3.5, 0.7, 26.46], [3.44, 17.14, 28.53], [3.37, 3.58, 28.58], [1.59, 2.64, 29.39], [1.66, 0.58, 29.38], [1.77, 5.55, 7.42], [1.77, 9.26, 7.13], [3.54, 8.6, 8.07], [3.54, 6.45, 8.15], [3.54, 5.71, 10.25], [3.54, 9.28, 10.18], [1.77, 8.61, 11.2], [1.77, 6.44, 11.21], [1.77, 5.73, 13.26], [1.77, 9.29, 13.26], [0.0, 8.6, 14.28], [0.0, 6.43, 14.28], [3.54, 5.73, 16.32], [3.54, 9.29, 16.32], [1.77, 8.6, 17.34], [1.77, 6.43, 17.34], [1.77, 5.73, 19.39], [1.77, 9.29, 19.39], [0.0, 8.6, 20.41], [0.0, 6.43, 20.41], [3.54, 5.73, 22.45], [3.54, 9.29, 22.45], [1.77, 8.6, 23.48], [1.77, 6.43, 23.48], [1.73, 5.74, 25.53], [1.81, 9.3, 25.52], [0.04, 8.59, 26.52], [3.5, 6.44, 26.57], [3.42, 5.74, 28.63], [0.1, 9.35, 28.56], [1.87, 8.62, 29.5], [1.64, 6.51, 29.61], [1.77, 11.27, 7.42], [1.77, 14.98, 7.13], [3.54, 14.33, 8.07], [3.54, 12.17, 8.15], [3.54, 11.44, 10.25], [3.54, 15.0, 10.18], [1.77, 14.33, 11.2], [1.77, 12.16, 11.21], [1.77, 11.46, 13.26], [1.77, 15.01, 13.26], [0.0, 14.32, 14.28], [0.0, 12.15, 14.28], [3.54, 11.46, 16.32], [3.54, 15.01, 16.32], [1.77, 14.32, 17.34], [1.77, 12.15, 17.34], [1.77, 11.46, 19.39], [1.77, 15.01, 19.39], [0.0, 14.32, 20.41], [0.0, 12.15, 20.41], [3.54, 11.46, 22.45], [3.54, 15.01, 22.45], [1.77, 14.32, 23.48], [1.77, 12.15, 23.48], [1.83, 11.46, 25.53], [1.8, 15.0, 25.54], [0.03, 14.29, 26.54], [0.06, 12.13, 26.57], [0.17, 11.5, 28.64], [0.07, 14.96, 28.62], [1.85, 14.38, 29.6], [1.97, 12.21, 29.64], [1.01, 11.94, 48.83], [2.84, 10.04, 48.63], [0.66, 14.5, 48.25], [0.9, 10.13, 48.08], [2.96, 7.44, 47.67], [0.83, 13.02, 47.55], [1.2, 8.38, 47.86], [2.61, 12.88, 46.98], [0.83, 10.77, 46.56], [2.65, 6.79, 45.83], [0.85, 13.4, 45.48], [2.63, 9.26, 44.97], [2.63, 13.29, 44.94], [0.85, 10.5, 44.64], [2.62, 7.71, 44.4], [2.62, 11.74, 44.36], [0.85, 7.59, 43.89], [2.62, 14.21, 43.5], [0.85, 10.1, 42.75], [2.63, 8.12, 42.36], [0.85, 12.55, 41.91], [0.86, 7.99, 41.84], [2.63, 13.79, 41.58], [0.85, 11.01, 41.32], [0.86, 6.46, 41.25], [2.62, 10.88, 40.8], [0.85, 8.9, 40.41], [2.62, 13.38, 39.66], [0.86, 11.4, 39.27], [2.62, 7.24, 38.82], [2.63, 11.27, 38.75], [0.86, 8.49, 38.49], [2.62, 14.29, 38.23], [2.63, 9.73, 38.15], [0.85, 14.16, 37.71], [2.62, 12.18, 37.32], [0.85, 8.08, 36.57], [2.61, 14.68, 36.16], [0.68, 10.58, 35.7], [0.85, 14.55, 35.66], [2.49, 11.76, 35.28], [0.67, 9.0, 35.17], [0.78, 13.0, 35.07], [2.45, 8.94, 34.65], [0.78, 6.99, 34.28], [2.24, 11.44, 33.28], [0.63, 9.46, 33.14], [2.03, 14.09, 31.83], [2.47, 9.33, 32.68], [1.46, 6.14, 31.54], [1.94, 12.07, 31.64], [2.4, 7.82, 32.05], [0.29, 12.34, 31.62], [2.17, 10.16, 31.15], [1.01, 3.35, 48.83], [2.84, 1.45, 48.63], [0.66, 5.92, 48.25], [0.9, 1.54, 48.08], [2.96, 16.02, 47.67], [0.83, 4.44, 47.55], [1.2, 16.96, 47.86], [2.61, 4.3, 46.98], [0.83, 2.18, 46.56], [2.65, 15.38, 45.83], [0.85, 4.82, 45.48], [2.63, 0.67, 44.97], [2.63, 4.7, 44.94], [0.85, 1.92, 44.64], [2.62, 16.29, 44.4], [2.62, 3.15, 44.36], [0.85, 16.17, 43.89], [2.62, 5.62, 43.5], [0.85, 1.52, 42.75], [2.63, 16.71, 42.36], [0.85, 3.97, 41.91], [0.86, 16.58, 41.84], [2.63, 5.21, 41.58], [0.85, 2.43, 41.32], [0.86, 15.04, 41.25], [2.62, 2.29, 40.8], [0.85, 0.32, 40.41], [2.62, 4.8, 39.66], [0.86, 2.82, 39.27], [2.62, 15.83, 38.82], [2.63, 2.68, 38.75], [0.86, 17.07, 38.49], [2.62, 5.71, 38.23], [2.63, 1.15, 38.15], [0.85, 5.57, 37.71], [2.62, 3.59, 37.32], [0.85, 16.66, 36.57], [2.62, 6.13, 36.18], [1.06, 1.96, 35.71], [0.84, 6.06, 35.63], [2.63, 3.39, 35.43], [1.06, 0.43, 35.15], [0.89, 4.47, 35.07], [2.85, 0.3, 34.55], [0.9, 15.44, 34.21], [2.87, 2.97, 33.56], [1.16, 0.86, 33.1], [3.3, 5.34, 32.16], [2.96, 0.72, 32.55], [0.26, 14.73, 32.48], [3.05, 3.62, 32.07], [3.07, 16.46, 31.77], [1.41, 3.7, 31.36], [3.18, 1.89, 31.28]], "largest_force_eV_per_A": 0.068}, "notes_on_the_results": {"warnings": ["r²SCAN all but closes InN's gap, so its edges are less sure."]}, "run_times": ["structure search with the learned potential PET-MAD and D3 (204 atoms): 364 s on 16 vCPUs (Intel Xeon).", "r²SCAN+rVV10 potentials and edges of a bulk crystal in our DFT code, 2 runs (4 to 9 atoms): 4 to 8 s each on 16 vCPUs (AMD EPYC).", "HSE06 band edges of a bulk crystal in our DFT code, 2 runs (4 to 9 atoms): 6 to 9 s each on 16 vCPUs (AMD EPYC).", "r²SCAN+rVV10 relaxation of a slab in our DFT code, 3 runs (96 to 204 atoms): 148 to 1,269 s each on 16 vCPUs (AMD EPYC, Intel Xeon).", "r²SCAN+rVV10 single point of a slab in our DFT code, 3 runs (96 to 204 atoms): 113 to 292 s each on 16 vCPUs (AMD EPYC, Intel Xeon)."]}